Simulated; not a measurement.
{"material": "amorphous Ge₁₈S₅₇.₄Se₂₄.₆", "family": "chalcogenide glasses", "design": {"Ge": 18, "As": 0, "Sb": 0, "Si": 0, "Ga": 0, "chalcogens": {"S": 70, "Se": 30}}, "nominal_atomic_percent": {"Ge": 18, "S": 57.4, "Se": 24.6}, "method": "One small cell of this glass, which a learned potential quenched from the melt. r²SCAN-D3 in the DFT code relaxed the atoms without spin, in a cell whose volume the potential had set, and HSE06 was run on the result. A gap lies between a cell's highest filled and lowest empty levels at Γ. The gap without tail states leaves about four orbitals per hundred atoms out of each band. The formation energy is from the elements' crystals, with no correction. The quench is many orders of magnitude faster than any real melt's, and the glass has no hydrogen or pores, so a deposited film may be denser or lighter. This composition may crystallise or unmix when it is really melted. In tests r²SCAN-D3 lowered the potential's resting cells by 20 to 75 meV/atom, so the potential's structures are approximate.", "check_against_measurements": "None of these values has been checked against measurements.", "atoms_in_the_cell": {"Ge": 15, "S": 47, "Se": 20}, "shows_crystalline_order": false, "formation_energy_ev_per_atom": -0.109, "r2scan_gap_ev": 1.948, "r2scan_gap_without_tail_states_ev": 2.291, "hse06_gap_ev": 2.652, "hse06_gap_without_tail_states_ev": 3.01, "relaxation": {"converged": true, "steps": 49, "energy_change_ev": -3.879, "largest_force_left_ev_per_angstrom": 0.036}, "structure_from_the_learned_potential": {"cubic_cell_side_angstrom": 13.547, "positions_angstrom": {"Ge": [[0.155, 12.43, 8.016], [4.945, 6.508, 11.167], [4.955, 4.427, 0.183], [1.28, 11.845, 10.583], [6.073, 1.293, 8.562], [11.516, 0.226, 3.978], [12.374, 4.854, 12.707], [5.881, 8.544, 7.918], [8.741, 5.223, 4.326], [9.002, 8.203, 5.546], [1.388, 5.31, 0.556], [6.848, 12.527, 10.995], [6.514, 3.648, 3.175], [9.695, 3.16, 11.85], [2.723, 0.982, 8.741]], "S": [[13.169, 9.869, 12.683], [7.072, 9.221, 4.917], [0.593, 7.026, 3.396], [6.668, 12.008, 13.183], [13.024, 4.363, 1.24], [1.59, 10.308, 12.197], [2.888, 10.691, 2.351], [10.938, 8.501, 8.281], [0.698, 5.864, 12.037], [4.72, 10.278, 1.49], [8.702, 6.144, 6.348], [6.216, 1.121, 10.788], [6.597, 10.666, 8.204], [8.941, 12.003, 10.328], [3.77, 7.45, 12.824], [8.283, 3.03, 4.401], [1.849, 7.164, 1.752], [9.745, 13.348, 2.643], [0.825, 0.942, 7.525], [5.463, 11.179, 9.849], [5.449, 4.38, 11.563], [12.294, 7.582, 7.033], [4.003, 1.054, 3.792], [13.437, 12.774, 3.344], [9.151, 4.831, 13.259], [11.492, 3.127, 5.929], [12.964, 10.312, 1.11], [12.713, 12.364, 10.027], [1.784, 7.527, 4.969], [11.905, 3.019, 11.555], [6.974, 5.846, 3.087], [13.142, 4.329, 6.334], [12.52, 11.604, 6.32], [1.879, 11.104, 8.544], [5.635, 0.143, 3.004], [10.594, 0.039, 12.648], [7.998, 0.859, 7.496], [2.895, 3.644, 0.588], [11.139, 13.12, 6.118], [10.578, 6.2, 12.681], [5.647, 8.002, 5.746], [3.812, 8.573, 8.772], [9.706, 9.636, 7.141], [3.337, 10.55, 4.372], [8.961, 1.272, 12.861], [4.684, 11.435, 13.303], [9.829, 11.77, 12.165]], "Se": [[3.579, 6.432, 9.209], [6.906, 7.821, 11.11], [5.126, 6.701, 0.9], [1.448, 9.722, 5.214], [12.348, 5.555, 7.989], [8.742, 3.666, 9.743], [2.547, 0.24, 11.019], [13.214, 12.54, 1.186], [8.555, 11.826, 3.73], [9.572, 1.662, 8.805], [11.888, 2.581, 3.815], [5.375, 3.513, 8.093], [10.437, 8.2, 3.655], [6.797, 13.02, 4.795], [7.398, 7.037, 8.942], [3.204, 3.313, 8.946], [6.562, 2.868, 0.967], [4.446, 3.169, 4.273], [4.444, 13.534, 7.471], [10.798, 5.855, 3.361]]}}, "structure_relaxed_by_dft": {"cubic_cell_side_angstrom": 13.547, "positions_angstrom": {"Ge": [[13.263, 12.156, 7.532], [4.646, 6.285, 11.063], [4.415, 4.75, 0.48], [0.728, 11.685, 10.143], [5.755, 0.919, 8.586], [11.971, 1.046, 4.136], [12.131, 4.691, 12.982], [6.252, 8.473, 7.776], [8.339, 5.808, 3.981], [10.318, 8.199, 5.377], [0.977, 5.612, 0.829], [6.454, 11.972, 11.093], [6.393, 3.659, 3.41], [9.453, 2.882, 12.155], [2.345, 0.73, 8.363]], "S": [[12.676, 10.882, 12.932], [8.848, 9.754, 6.116], [0.984, 7.429, 3.498], [6.301, 11.788, 13.308], [12.626, 4.729, 1.619], [0.715, 10.139, 11.75], [3.128, 11.378, 2.579], [11.938, 8.406, 8.317], [0.497, 5.506, 12.193], [3.198, 10.899, 0.588], [9.455, 6.209, 5.858], [5.965, 0.586, 10.765], [6.168, 10.654, 8.319], [8.504, 11.29, 10.466], [3.616, 7.627, 12.539], [8.625, 3.631, 3.633], [1.161, 7.758, 1.472], [10.492, 0.933, 2.471], [0.589, 0.611, 6.998], [4.988, 10.693, 10.021], [4.315, 4.222, 11.865], [13.012, 6.877, 9.077], [4.864, 0.52, 3.596], [0.453, 0.179, 3.511], [8.961, 4.691, 13.394], [11.02, 3.146, 6.655], [13.264, 11.291, 1.246], [12.203, 12.274, 9.502], [2.881, 7.15, 4.215], [11.683, 2.645, 12.243], [6.091, 5.815, 3.971], [12.33, 3.362, 8.217], [11.894, 11.655, 5.838], [1.377, 10.799, 8.172], [6.49, 0.014, 2.567], [10.217, 13.301, 12.597], [7.763, 0.896, 7.536], [2.553, 4.249, 1.611], [11.02, 13.522, 5.898], [10.338, 5.956, 12.51], [7.028, 8.879, 5.663], [4.038, 8.208, 8.186], [12.349, 8.469, 6.277], [4.617, 10.255, 3.475], [8.653, 1.058, 13.158], [4.298, 12.4, 13.311], [9.344, 11.495, 12.353]], "Se": [[3.638, 6.189, 8.913], [6.885, 7.118, 11.019], [5.011, 7.071, 0.627], [3.573, 9.104, 5.02], [11.623, 5.132, 9.337], [8.768, 3.292, 9.91], [1.97, 0.088, 10.629], [0.364, 13.511, 1.36], [9.732, 12.397, 2.562], [9.197, 1.063, 9.156], [12.13, 3.369, 4.752], [5.098, 3.202, 8.495], [10.862, 8.265, 3.072], [7.885, 12.362, 3.948], [7.521, 6.754, 8.793], [2.728, 3.063, 8.293], [5.998, 3.138, 1.13], [5.303, 2.255, 4.964], [4.191, 13.182, 7.375], [8.754, 7.51, 2.381]]}}, "run_times": ["a learned potential's quench at 0.5 K/ps in LAMMPS, 4 melts to a run, 4 runs (399 to 401 atoms): 3,868 to 3,959 s each on 4 vCPUs (Intel Xeon).", "a learned potential's quench of 6 small cells in LAMMPS (80 atoms): 218 s on 4 vCPUs (AMD EPYC).", "r²SCAN-D3 relaxation, 6 runs (80 to 82 atoms): 127 to 462 s each on 16 vCPUs (AMD EPYC, Intel Xeon).", "r²SCAN-D3 single point, 6 runs (80 to 82 atoms): 7 to 13 s each on 16 vCPUs (AMD EPYC, Intel Xeon).", "HSE06 single point, 6 runs (80 to 82 atoms): 20 to 31 s each on 16 vCPUs (AMD EPYC)."]}